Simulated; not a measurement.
{"series": "Diffusion of Cu along the Σ11 (332)[1-10] symmetric tilt boundary of metals", "what_changes": "the host", "about": "These values are gathered from the members' own records, and the series may have further members that aren't given here. A pair of members is compared in the methods that have both. The methods disagree on it if two put it in opposite orders, each by more than any stated margin, and it's otherwise too close to tell if one is within that margin. Signs are counted likewise. A percentage is null where the mean size is within the margin. Agreement between methods doesn't show that they're right.", "quantities": [{"quantity": "activation energy in the easiest direction, in eV", "methods_and_checks": ["r²SCAN forms and saddles in the DFT code, from a learned potential's search, with the other methods as single points on those structures, scaled to their own lattices. They're at 0 K, with one defect in a small periodic cell. Each activation energy counts from the lowest state in its own cell, so a boundary that binds the mover can have a higher one than the crystal and still carry more. H, B, C, N and O were made to travel only as interstitials. This sort missed its lab check, of activation energies in metals. Differences between guests in one metal were off by 0.41 eV, or 148% of their measured size. Differences between metals' self-diffusion were off by 0.50 eV, or 54% of their measured size. Most guests' measurements are of the triple product, which includes segregation, and were compared with the route's top over the guest in the perfect crystal. The median of three of our higher-energy boundaries stood for a polycrystal. Each was taken in its easiest direction, though a real polycrystal needs the harder ones too."], "members": [{"member": "Al (fcc)", "r²SCAN": 0.66, "PBEsol": 0.58, "RPBE": 0.52}, {"member": "Mo (bcc)", "note": "For Cu as an interstitial, or on a site beside an interstitial Mo atom, at the boundary: at its highest point along [11-3] the two sides have sheared by 0.4 Å, which one defect couldn't do to a wide boundary, so that barrier may depend on the cell's width.", "r²SCAN": 2.99, "PBEsol": 2.92, "RPBE": 2.79}, {"member": "Ta (bcc)", "r²SCAN": 2.55, "PBEsol": 2.58, "RPBE": 2.39}], "agreement": {"margin": 0.05, "all methods": {"on_each_member's_sign": {"agree": 3, "disagree": 0}, "on_each_pair's_order": {"agree": 3, "disagree": 0}}, "PBEsol against r²SCAN": {"on_each_member's_sign": {"agree": 3, "disagree": 0}, "on_each_pair's_order": {"agree": 3, "disagree": 0}, "mean_difference": -0.04, "mean_absolute_difference_as_percent_of_the_mean_size": 2.9, "mean_absolute_difference_in_changes_between_members_as_percent_of_their_mean_size": 4.7}, "RPBE against r²SCAN": {"on_each_member's_sign": {"agree": 3, "disagree": 0}, "on_each_pair's_order": {"agree": 3, "disagree": 0}, "mean_difference": -0.167, "mean_absolute_difference_as_percent_of_the_mean_size": 8.1, "mean_absolute_difference_in_changes_between_members_as_percent_of_their_mean_size": 2.6}}}, {"quantity": "segregation energy of the lowest state, in eV (negative where it's bound)", "methods_and_checks": ["r²SCAN forms and saddles in the DFT code, from a learned potential's search, with the other methods as single points on those structures, scaled to their own lattices. They're at 0 K, with one defect in a small periodic cell. Each activation energy counts from the lowest state in its own cell, so a boundary that binds the mover can have a higher one than the crystal and still carry more. H, B, C, N and O were made to travel only as interstitials. This sort missed its lab check, of activation energies in metals. Differences between guests in one metal were off by 0.41 eV, or 148% of their measured size. Differences between metals' self-diffusion were off by 0.50 eV, or 54% of their measured size. Most guests' measurements are of the triple product, which includes segregation, and were compared with the route's top over the guest in the perfect crystal. The median of three of our higher-energy boundaries stood for a polycrystal. Each was taken in its easiest direction, though a real polycrystal needs the harder ones too."], "members": [{"member": "Al (fcc)", "r²SCAN": -0.46, "PBEsol": -0.5, "RPBE": -0.37}, {"member": "Mo (bcc)", "note": "For Cu as an interstitial, or on a site beside an interstitial Mo atom, at the boundary: at its highest point along [11-3] the two sides have sheared by 0.4 Å, which one defect couldn't do to a wide boundary, so that barrier may depend on the cell's width.", "r²SCAN": -1.1, "PBEsol": -0.96, "RPBE": -0.89}, {"member": "Ta (bcc)", "r²SCAN": -0.93, "PBEsol": -0.95, "RPBE": -0.84}], "agreement": {"margin": 0.05, "all methods": {"on_each_member's_sign": {"agree": 3, "disagree": 0}, "on_each_pair's_order": {"agree": 2, "disagree": 0, "too_close_to_tell": 1}}, "PBEsol against r²SCAN": {"on_each_member's_sign": {"agree": 3, "disagree": 0}, "on_each_pair's_order": {"agree": 2, "disagree": 0, "too_close_to_tell": 1}, "mean_difference": 0.0267, "mean_absolute_difference_as_percent_of_the_mean_size": 8.0, "mean_absolute_difference_in_changes_between_members_as_percent_of_their_mean_size": 28.1}, "RPBE against r²SCAN": {"on_each_member's_sign": {"agree": 3, "disagree": 0}, "on_each_pair's_order": {"agree": 2, "disagree": 0, "too_close_to_tell": 1}, "mean_difference": 0.13, "mean_absolute_difference_as_percent_of_the_mean_size": 15.7, "mean_absolute_difference_in_changes_between_members_as_percent_of_their_mean_size": 18.8}}}, {"quantity": "activation energy in the easiest direction less the perfect crystal's, in eV", "methods_and_checks": ["r²SCAN forms and saddles in the DFT code, from a learned potential's search, with the other methods as single points on those structures, scaled to their own lattices. They're at 0 K, with one defect in a small periodic cell. Each activation energy counts from the lowest state in its own cell, so a boundary that binds the mover can have a higher one than the crystal and still carry more. H, B, C, N and O were made to travel only as interstitials. This sort missed its lab check, of activation energies in metals. Differences between guests in one metal were off by 0.41 eV, or 148% of their measured size. Differences between metals' self-diffusion were off by 0.50 eV, or 54% of their measured size. Most guests' measurements are of the triple product, which includes segregation, and were compared with the route's top over the guest in the perfect crystal. The median of three of our higher-energy boundaries stood for a polycrystal. Each was taken in its easiest direction, though a real polycrystal needs the harder ones too."], "members": [{"member": "Al (fcc)", "r²SCAN": -0.73, "PBEsol": -0.76, "RPBE": -0.62}, {"member": "Mo (bcc)", "note": "For Cu as an interstitial, or on a site beside an interstitial Mo atom, at the boundary: at its highest point along [11-3] the two sides have sheared by 0.4 Å, which one defect couldn't do to a wide boundary, so that barrier may depend on the cell's width.", "r²SCAN": -1.25, "PBEsol": -1.13, "RPBE": -1.02}, {"member": "Ta (bcc)", "r²SCAN": -0.3, "PBEsol": -0.55, "RPBE": -0.56}], "agreement": {"margin": 0.05, "all methods": {"on_each_member's_sign": {"agree": 3, "disagree": 0}, "on_each_pair's_order": {"agree": 3, "disagree": 0}}, "PBEsol against r²SCAN": {"on_each_member's_sign": {"agree": 3, "disagree": 0}, "on_each_pair's_order": {"agree": 3, "disagree": 0}, "mean_difference": -0.0533, "mean_absolute_difference_as_percent_of_the_mean_size": 17.5, "mean_absolute_difference_in_changes_between_members_as_percent_of_their_mean_size": 38.9}, "RPBE against r²SCAN": {"on_each_member's_sign": {"agree": 3, "disagree": 0}, "on_each_pair's_order": {"agree": 3, "disagree": 0}, "mean_difference": 0.0267, "mean_absolute_difference_as_percent_of_the_mean_size": 26.3, "mean_absolute_difference_in_changes_between_members_as_percent_of_their_mean_size": 51.6}}}, {"quantity": "activation energy of that mover's dilute flux in the easiest direction less the perfect crystal's, in eV (with the segregation energy counted)", "methods_and_checks": ["r²SCAN forms and saddles in the DFT code, from a learned potential's search, with the other methods as single points on those structures, scaled to their own lattices. They're at 0 K, with one defect in a small periodic cell. Each activation energy counts from the lowest state in its own cell, so a boundary that binds the mover can have a higher one than the crystal and still carry more. H, B, C, N and O were made to travel only as interstitials. This sort missed its lab check, of activation energies in metals. Differences between guests in one metal were off by 0.41 eV, or 148% of their measured size. Differences between metals' self-diffusion were off by 0.50 eV, or 54% of their measured size. Most guests' measurements are of the triple product, which includes segregation, and were compared with the route's top over the guest in the perfect crystal. The median of three of our higher-energy boundaries stood for a polycrystal. Each was taken in its easiest direction, though a real polycrystal needs the harder ones too."], "members": [{"member": "Al (fcc)", "r²SCAN": -1.18, "PBEsol": -1.26, "RPBE": -0.99}, {"member": "Mo (bcc)", "note": "For Cu as an interstitial, or on a site beside an interstitial Mo atom, at the boundary: at its highest point along [11-3] the two sides have sheared by 0.4 Å, which one defect couldn't do to a wide boundary, so that barrier may depend on the cell's width.", "r²SCAN": -2.35, "PBEsol": -2.09, "RPBE": -1.91}, {"member": "Ta (bcc)", "r²SCAN": -1.23, "PBEsol": -1.5, "RPBE": -1.41}], "agreement": {"margin": 0.05, "all methods": {"on_each_member's_sign": {"agree": 3, "disagree": 0}, "on_each_pair's_order": {"agree": 2, "disagree": 0, "too_close_to_tell": 1}}, "PBEsol against r²SCAN": {"on_each_member's_sign": {"agree": 3, "disagree": 0}, "on_each_pair's_order": {"agree": 2, "disagree": 0, "too_close_to_tell": 1}, "mean_difference": -0.03, "mean_absolute_difference_as_percent_of_the_mean_size": 12.8, "mean_absolute_difference_in_changes_between_members_as_percent_of_their_mean_size": 45.3}, "RPBE against r²SCAN": {"on_each_member's_sign": {"agree": 3, "disagree": 0}, "on_each_pair's_order": {"agree": 2, "disagree": 0, "too_close_to_tell": 1}, "mean_difference": 0.15, "mean_absolute_difference_as_percent_of_the_mean_size": 17.0, "mean_absolute_difference_in_changes_between_members_as_percent_of_their_mean_size": 53.0}}}]}